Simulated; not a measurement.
{"reaction": "MoO2I2 + BH3 → MoH(O)2I + BH2I", "what": "Exchange of ligands in the gas: I on Mo changes places with H on the B of BH3.", "about": "One reaction of two uncharged molecules in the gas. The first is a precursor for atomic layer or chemical vapour deposition, a fragment of one or the product of its earlier exchanges, and the other a co-reactant, etchant, by-product or radical that it may meet. Such reactions run where doses overlap, and are only analogues of those on a surface. The reaction was listed by rule, so the same pair may react faster in another way, and its molecules may never have been made. Each is taken as a monomer, though some, such as BH3 and many of Al's, dimerise. Formulas show which atoms are joined, and no multiple bonds.", "method": {"program": "PySCF 2.15.1, in Gaussian basis sets with density fitting. Elements beyond Kr have scalar-relativistic core potentials, and lighter ones no relativity.", "search": "The learned potential OrbMol-v2 searched each molecule's shapes, conformers and spins. It sought the path from random guesses with the bonds half made, and by drawing the free molecules together, and followed each saddle down on both sides. Isomers of one complex are taken to interconvert freely.", "structures": "The lowest few forms of each molecule and the lowest path's saddles were relaxed in ωB97X-D3(BJ), in def2-TZVP with def2-SVP on C and H. So were that path's intermediates, and the reactants' complex and the deepest one where the potential binds them by over 34 kJ/mol, in one whole spin. That functional also gave the harmonic vibrations (by finite differences), the dipoles, the Mayer bond orders and the Hirshfeld charges, whose free atoms are spherical, spin-restricted Hartree–Fock ones.", "energies": "Single points on those structures in def2-TZVPD, with no counterpoise correction. ωB97M-V is the main method, and each molecule has the spin that is lowest in it. Open shells are unrestricted, and so is a singlet saddle, pair's complex or molecule with a partly filled d shell, where ωB97X-D3(BJ) finds that lower. Those states were tested for stability only in that functional, from which the others start. The d⁰ molecules of Cr, Ru and Os were tested too, unless a doubt says otherwise, but are taken as open shells only where all four functionals prefer that by 8 kJ/mol or more, since exact exchange favours it. Other singlet molecules are restricted and untested. r²SCAN has no exact exchange, and usually puts barriers too low. Spin–orbit coupling is left out, but for the levels of free O, OH and halogen atoms, which are from separate first-order PBE0 runs in our DFT code.", "CCSD(T)": "On restricted Hartree–Fock orbitals with a frozen core, in def2-TZVPP, plus MP2's change on going to def2-QZVPP. It isn't extrapolated to a complete basis. Transition metals' outer s and p shells, and the d shells of Ga to Br and In to I, are correlated in these valence bases with no counterpoise correction, which overbinds their saddles and complexes (by up to 26 kJ/mol, or 39%, in a few tests in MP2).", "thermal_terms": "Ideal gases at 1 bar, of rigid rotors with unscaled harmonic vibrations, each in one conformer. The entropy of modes under about 100 cm⁻¹ is damped by Grimme's formula. All the methods share these terms."}, "known_errors": ["Against measurements on small molecules, ωB97M-V missed three of our five marks. Its reaction enthalpies are off by 7 kJ/mol on average (8%) in 27 cases with no transition metal, which passed, and by 20 (24%) in 14 with one, which missed. Its 16 rates of abstraction are off threefold on average, which passed. Its 12 other rates are off twentyfold, and their changes between like cases by 106%, which missed. The worst are its only two of transition metals: Ti(NMe2)4 with NH3 is ten million times too slow, for no known reason, and Fe(CO)4 with H2, which changes spin, 20,000 times too fast. Its 20 activation energies are off by 7 kJ/mol (42%), which missed. In that order CCSD(T), which lacks that Ti case, is off by 6%, 16%, elevenfold, eightfold and 21%. Four more cases have no calculated rate. Nearly all the rates are of silanes and germanes, and none is of Mo, W, Ru, Rh or Ir, nor of an exchange between centres, a silylation, an addition to an oxo or a transfer of O.", "In 47 random cases with a rate, most of them small, a separate search from other random starts gave one over ten times higher in 1 (2%), by 300,000 times, and over ten times lower in 2.", "DFT refines only the potential's lowest saddle for a stage, unless that fails. "], "molecules": {"MoO2I2": {"spin": "singlet", "reacting_bonds": ["Mo–I 2.57 Å, order 1.12"], "charges_e": ["Mo +0.75"], "dipole_D": 1.74, "symmetry_number": 2}, "BH3": {"spin": "singlet", "reacting_bonds": ["B–H 1.20 Å, order 0.98"], "charges_e": ["B +0.18"], "dipole_D": 0.0, "symmetry_number": 6}, "MoH(O)2I": {"spin": "singlet", "reacting_bonds": ["Mo–H 1.70 Å, order 0.93"], "charges_e": ["Mo +0.79"], "dipole_D": 1.96, "symmetry_number": 1}, "BH2I": {"spin": "singlet", "reacting_bonds": ["B–I 2.10 Å, order 1.36"], "charges_e": ["B +0.12"], "dipole_D": 0.52, "symmetry_number": 2}}, "reaction_enthalpy_at_298_K_kJ_mol": {"ωB97M-V": 51.8, "PW6B95-D3(BJ)": 62.3, "PBE0-D3(BJ)": 59.1, "r²SCAN-D4": 64.0, "CCSD(T)": 63.9, "range": "12.2 kJ/mol, 20% of their mean size", "signs": "agree"}, "of_which_zero_point_kJ_mol": 0.5, "reaction_entropy_at_298_K_J_mol_K": 26.0, "ωB97M-V_reaction_free_energy_at_1_bar_kJ_mol": {"100 °C": 41.8, "200 °C": 38.8, "300 °C": 35.8, "400 °C": 32.7}, "paths": [{"whole_spin": "singlet", "tries": 64, "path": "The lowest found, which DFT didn't confirm whole, so it has no rate. A lower one may exist.", "stages": [{"no_barrier": "On the potential the free reactants can fall together into an intermediate with both the old and the new bonds with no barrier. ωB97X-D3(BJ) single points at 19 places on that approach, from +2 to -71 kJ/mol over those molecules in their lowest spins, show none over 4 kJ/mol, though one between two of them wouldn't show, and that functional and basis tend to bind more than ωB97M-V does."}, {"no_saddle_in_DFT": "The potential has one between an intermediate with both the old and the new bonds and the products' complex. DFT converged one from it, but its descents didn't reach those minima.", "electronic_energy_of_the_potentials_saddle_over_the_free_reactants_kJ_mol": {"ωB97M-V": -13.7, "PW6B95-D3(BJ)": -26.9, "PBE0-D3(BJ)": -33.2, "r²SCAN-D4": -25.6, "range": "19.5 kJ/mol, 78% of their mean size", "signs": "agree"}}], "lowest_complexes_found": [{"what": "an intermediate that of the reacting bonds has only the old Mo–I and the new Mo–H, off the path that was found", "enthalpy_over_the_free_reactants_at_298_K_kJ_mol": {"ωB97M-V": -113.3, "PW6B95-D3(BJ)": -112.0, "PBE0-D3(BJ)": -114.0, "r²SCAN-D4": -100.8, "range": "13.2 kJ/mol, 12% of their mean size", "signs": "agree"}, "entropy_at_298_K_J_mol_K": -129.0, "parting": ["Mo–I 2.62 Å, order 1.15", "B–H 4.35 Å, order 0.00"], "forming": ["Mo–H 1.66 Å, order 0.88", "B–I 3.89 Å, order 0.00"], "other_bonds_between_the_two": ["O–B 1.35 Å, order 1.11"], "charge_on_the_first_reactants_atoms_e": -0.06}, {"what": "the reactants' complex", "enthalpy_over_the_free_reactants_at_298_K_kJ_mol": {"ωB97M-V": -80.0, "PW6B95-D3(BJ)": -95.8, "PBE0-D3(BJ)": -101.8, "r²SCAN-D4": -95.6, "range": "21.8 kJ/mol, 23% of their mean size", "signs": "agree"}, "entropy_at_298_K_J_mol_K": -146.9, "parting": ["Mo–I 2.63 Å, order 1.17", "B–H 1.41 Å, order 0.38"], "forming": ["Mo–H 1.79 Å, order 0.56", "B–I 3.89 Å, order 0.00"], "other_bonds_between_the_two": ["Mo–B 2.39 Å, order 0.27", "O–B 1.46 Å, order 0.87"], "charge_on_the_first_reactants_atoms_e": 0.1}, {"what": "an intermediate with both the old and the new bonds", "enthalpy_over_the_free_reactants_at_298_K_kJ_mol": {"ωB97M-V": -51.8, "PW6B95-D3(BJ)": -61.4, "PBE0-D3(BJ)": -67.0, "r²SCAN-D4": -57.6, "range": "15.2 kJ/mol, 26% of their mean size", "signs": "agree"}, "entropy_at_298_K_J_mol_K": -149.6, "parting": ["Mo–I 2.75 Å, order 0.66", "B–H 1.23 Å, order 0.79"], "forming": ["Mo–H 2.15 Å, order 0.16", "B–I 2.29 Å, order 0.77"], "other_bonds_between_the_two": ["Mo–B 2.37 Å, order 0.37", "Mo–H 2.15 Å, order 0.16"], "charge_on_the_first_reactants_atoms_e": 0.17}]}], "notes_on_the_results": {"doubts": ["At 100 °C and 1 bar a complex's free energy in ωB97M-V is 65 kJ/mol under both the free reactants' and the products'. So once collisions have cooled it the pair can be held there."]}, "run_times": ["search over shapes, conformers and spins, with the learned potential OrbMol-v2, 4 runs (4 to 5 atoms): 11 to 18 s each on 4 vCPUs (AMD EPYC).", "ωB97X-D3(BJ) relaxations and vibrations, and single points in four functionals, in PySCF, 2 runs (5 atoms): 144 to 438 s each on 8 vCPUs (AMD EPYC).", "ωB97X-D3(BJ) relaxations and vibrations, and single points in four functionals, in PySCF, 2 runs (4 atoms): 14 to 46 s each on 4 vCPUs (AMD EPYC).", "search for a reaction's path, with the learned potential OrbMol-v2 (9 atoms): 167 s on 16 vCPUs (AMD EPYC).", "ωB97X-D3(BJ) single points along a path, in PySCF (9 atoms): 242 s on 8 vCPUs (AMD EPYC).", "ωB97X-D3(BJ) saddle search and vibrations, and single points in four functionals, in PySCF (9 atoms): 1,746 s on 8 vCPUs (Intel Xeon).", "ωB97X-D3(BJ) relaxation of a complex, its vibrations, and single points in four functionals, in PySCF, 3 runs (9 atoms): 650 to 878 s each on 8 vCPUs (AMD EPYC, Intel Xeon).", "CCSD(T) in a triple-zeta basis, and MP2 in that and a quadruple-zeta one, in PySCF, 2 runs (5 atoms): 176 to 1,362 s each on 8 vCPUs (AMD EPYC).", "CCSD(T) in a triple-zeta basis, and MP2 in that and a quadruple-zeta one, in PySCF, 2 runs (4 atoms): 5 to 20 s each on 4 vCPUs (AMD EPYC)."]}